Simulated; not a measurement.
{"step": "CH2CNH* → CH2CN* + H*", "face": "TaSi₂(10-12)", "method": "r²SCAN+rVV10 single points in two plane-wave PAW programs, our DFT code and VASP 6.6.1 (at 600 eV, mostly on its GW or hard potentials, with real-space projectors and from a rough start in RPBE), on a saddle and the minima on its two sides, as rev-vdW-DF2 made them from a learned potential's path. They share the slab of 87 atoms, the k-mesh and the smearing. Both values are without spin, so that they can be compared. rev-vdW-DF2 found no moment at the saddle, though r²SCAN may have a lower, magnetic state. The minima needn't be the lowest states of the reactants and products, and a star marks what is adsorbed. This tests the programs, and says nothing of the functional's own error.", "bonded": {"before": "C to 1 Ta; C to 1 Si and 1 Ta; N to 1 Si and 1 Ta", "top": "C to 1 Ta; C to 1 Si and 1 Ta; N to 1 Si and 1 Ta; H to 1 Si", "after": "C to 1 Ta; C to 1 Si and 1 Ta; N to 1 Si and 1 Ta; H to 1 Si"}, "top_above_the_minimum_before_it_eV": {"our DFT code": 1.333, "VASP": 1.328, "difference": "0.005 eV, 0.4% of their mean size"}, "top_above_the_minimum_after_it_eV": {"our DFT code": 0.702, "VASP": 0.703, "difference": "0.001 eV, 0.1% of their mean size"}, "run_times": ["r²SCAN+rVV10 single point on a slab in our DFT code, with a search for lower electronic states, 3 runs (93 atoms): 171 to 467 s each on 16 vCPUs (AMD EPYC, Intel Xeon)."]}